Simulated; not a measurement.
{"formula": "Sc7S", "space_group": "Cmcm", "property": "orbital make-up of the electronic states", "method": {"name": "r²SCAN, with Löwdin's projections of the states", "program": "our DFT code", "known_error": "In our tests on 61 crystals, our DFT code and VASP agreed within 0.05 eV on a centre and 1 point on a share nine times in ten, but another choice of orbitals often changes a share by 10 to 60% of itself, and typically moves a centre by 0.1 eV, or by 0.3 for an early metal's d and 0.7 for a metal's p."}, "notes": ["Our DFT code projects the states on free atoms' orbitals, made orthogonal by Löwdin's method, and our own script averages over energy, so counts and shares are approximate.", "A shell's centre is the mean energy of the middle 80% of its filled states, over all its element's atoms, and its marks are the means around their 10% and 90% points. Its count includes its share of the bonds, so a formally empty shell has one too.", "Energies are from the Fermi level, and states are counted down to −17 eV. A shell may have gaps between its marks, so its centre is a mean and needn't be a level. Weight in a distant band can pull a mark far out, and the centre too.", "Densities of states are of both spins, and are converged to about 5%, except beside narrow peaks and in dips. Those at the Fermi level are averaged over about 0.1 eV, so beside a steep edge they take in its tail.", "The rest of the states lies in shells that aren't named, such as most elements' outer s, or in no orbital, as between the atoms. Most metals' empty p shells aren't projected on, so their neighbours' counts and shares take in part of that weight.", "The d shell of Sc is wide enough to take in part of the neighbours' states, so its weight in the filled states and at the Fermi level can be too high."], "caution": "The crystal's structure or ground state is in some doubt; see the notes after the results.", "values": {"filled_shells": {"Sc 3d": {"electrons_per_atom": 1.9, "centre_eV": -0.94, "lower_mark_eV": -3.2, "upper_mark_eV": -0.2}, "S 3p": {"electrons_per_atom": 4.8, "centre_eV": -5.43, "lower_mark_eV": -6.2, "upper_mark_eV": -3.5}}, "states_at_the_fermi_level_per_eV_per_atom": 0.75, "mean_states_per_eV_per_atom_in_ranges_from_the_fermi_level": {"−1.5 to 0 eV": 1.07, "−0.3 to 0 eV": 1.07, "0 to 0.3 eV": 1.07, "0 to 1.5 eV": 1.26}, "shares_at_the_fermi_level_percent": {"Sc 3d": 86, "S 3p": 1, "the rest": 13}, "states_at_the_fermi_level_per_eV_per_atom_of_its_element": {"Sc 3d": 0.74, "S 3p": 0.04}}, "structure": {"cell": {"a": 3.516, "b": 11.473, "c": 17.849}, "sites": [["Sc", "4c", 0, 0.0346, 0.25], ["Sc", "8f", 0, 0.1446, 0.0153], ["Sc", "8f", 0, 0.2522, 0.6558], ["Sc", "8f", 0, 0.476, 0.1101], ["S", "4c", 0, 0.3558, 0.25]], "relaxed_in": "r²SCAN", "starting_structure": "a guess, made by putting other elements into a known structure and scaling its cell"}, "ground_state": {"method": "r²SCAN", "program": "our DFT code", "energy_above_hull_meV_per_atom": 58, "magnetic_order": "ferromagnetic", "kind_of_order_is_decided_in_this_method": false}, "notes_on_the_results": {"notes": ["Within 1.5 eV of the Fermi level the density of states, per eV and atom and averaged over about 0.1 eV, is highest (1.52) at +1.10 eV. Within 1.5 eV of the Fermi level it is lowest (0.70) at the lower end of that range.", "The remaining notes are on the crystal's structure and ground state.", "The magnetic order is undecided, since the lowest states are too close to rank with confidence. DFT often gives a metal weak moments that the real one lacks, so this one's may not be real.", "In its magnetic order, a distortion shifts atoms by up to 0.02 Å, which is averaged out in the structure that is given."]}, "run_times": {"this_property": ["Our DFT code, r²SCAN single point with density of states (16 atoms, 363 k-points, 1,600-point k-mesh for the density of states, spin-polarised): 8.2 min on 16 vCPUs (AMD EPYC)."]}}